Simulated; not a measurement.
{"property": "ideal tensile strength", "host": "W", "host_structure": "bcc", "load": "tension along [1 0 0]", "guest": "Te on 1 of 16 W sites", "cell": "W15Te", "series": ["The ideal strength of bcc W in tension along [1 0 0], with a guest on 1 of 16 W sites", "The ideal strength of bcc W in tension along [1 0 0], by its share of Te on W sites"], "definition": "The crystal is stretched along [1 0 0], which is z, with its atoms and the other five stresses relaxed. The x axis is along [0 1 0]. The guests form an ordered, neutral superlattice, whether or not so much would dissolve. Its planes of guests can set the peak, so a random solution's strength may be quite different. The ideal strength is the first peak of the true stress against the engineering strain, along a path that keeps the cell's periodicity and the symmetry that the load leaves. It is an upper bound for a crystal with no defects, and real ones usually fail far below it.", "method": "r²SCAN, PBEsol and RPBE each relaxed the crystal and followed its own path, in VASP 6.6.1 (a patched build), in a cell of 16 atoms with 432 k-points and Methfessel–Paxton smearing of 0.2 eV. All values are from plane waves to 600 eV and the PAW datasets W_sv_GW and Te. Stresses were corrected for the basis's Pulay stress. An optimiser of ours relaxed whatever the load's symmetry leaves free, until what was left should change the stress by about 1% or 0.02 GPa, though a point, even the peak, can be some 6% high where the crystal is about to give way. The highest point was then nudged, within that symmetry, and relaxed again more tightly. A fall of under 2% or 0.12 GPa isn't counted as a peak. The peak is the highest calculated point, so its strain can be off by half a step, and its stress can be about 2% low. The runs had no spin, and at the highest stress a start from parallel moments found no lower state. With no load, the cell was also relaxed from a shake, which found nothing over 0.015 eV lower. The pure host's path, on its own usual k-mesh, was tested near its highest stress, and further back if it was unstable there. The test took the phonons by finite displacements (Phonopy), at the 32 wavevectors of a supercell of 32 atoms with 216 k-points, and long waves in every direction from the elastic constants under that stress. It misses instabilities at other wavevectors, and any that has healed by that strain. Wavevectors are in the conventional cell's reciprocal vectors. There is no spin–orbit coupling, zero-point motion or temperature.", "known_errors": "Values of this sort haven't been checked against measurements. In a sample of cases, a finer k-mesh with less smearing moved most peaks by under 1%, but several metals' by up to 7%. Where a curve pauses, the mesh can also decide whether that pause counts as the first peak, and so change the value severalfold. Single points in a second code, our DFT code, on the same structures gave most peak stresses within 2%, and all over 1 GPa within 6%. A metal's first slope is less certain than its peak. In tests of a metal with a guest, the finer mesh moved changes from the pure host of under 20% by up to 2 percentage points, so a smaller change means little.", "peak_stress_GPa": {"r2SCAN": 24.8, "PBEsol": 22.7, "RPBE": 20.8}, "agreement": "The methods span 4 GPa, or 18% of their mean size.", "strain_at_the_peak_percent": {"r2SCAN": 15.0, "PBEsol": 13.8, "RPBE": 14.0}, "how_the_path_ends": {"r2SCAN, PBEsol and RPBE": "The stress passes through a smooth peak."}, "earlier_instability": "Whether a distortion that the path forbids sets in earlier wasn't tested. In r²SCAN, in the pure host, no tested phonon or long wave is clearly unstable at a strain of 12.5%, where the stress is 96% of its highest.", "pure_host_peak_stress_on_the_same_k_points_GPa": {"r2SCAN": 32.3, "PBEsol": 29.8, "RPBE": 27.4}, "change_from_the_pure_host_percent": {"r2SCAN": -23.3, "PBEsol": -23.7, "RPBE": -24.2}, "agreement_on_the_change": "The methods agree on the sign. They span 0.9 percentage points, or 4% of their mean size.", "unstrained_crystal": {"space_group": "Pm-3m (221)", "conventional_cell_to_which_the_indices_refer_as_a_mean_over_the_supercell": {"r2SCAN": {"a_ang": 3.18}, "PBEsol": {"a_ang": 3.168}, "RPBE": {"a_ang": 3.212}}, "volume_that_the_guest_adds_good_to_about_1_r2SCAN_ang3": 3.2, "structure_r2SCAN": {"cell_ang": [[0.0, 6.361, 0.0], [6.361, 0.0, 0.0], [0.0, 0.0, -6.361]], "atoms_ang": ["W 1.611 4.749 -4.749", "W 4.749 1.611 -4.749", "W 0.000 0.000 -3.180", "W 1.611 1.611 -1.611", "W 3.180 0.000 0.000", "W 0.000 3.180 0.000", "W 1.611 1.611 -4.749", "W 3.180 3.180 -3.180", "W 4.749 1.611 -1.611", "W 1.611 4.749 -1.611", "W 3.180 3.180 0.000", "W 4.749 4.749 -4.749", "W 0.000 3.180 -3.180", "W 3.180 0.000 -3.180", "W 4.749 4.749 -1.611", "Te 0.000 0.000 0.000"]}}, "path_r2SCAN": {"columns": ["strain_percent", "stress_GPa", "energy_meV_per_atom", "volume_change_percent", "strain_along_x_percent", "strain_along_y_percent", "the_W–W_bond_that_stretches_most_ang"], "rows": ["0.0 | -0.01 | 0.0 | 0.0 | 0.0 | 0.0 | 3.222", "1.0 | 3.16 | 1.6 | 0.4 | -0.3 | -0.3 | 3.258", "2.5 | 7.42 | 9.5 | 0.9 | -0.8 | -0.8 | 3.311", "5.0 | 13.4 | 35.3 | 1.7 | -1.6 | -1.6 | 3.401", "7.5 | 18.5 | 73.9 | 2.5 | -2.3 | -2.3 | 3.492", "10.0 | 22.2 | 122.6 | 3.3 | -3.1 | -3.1 | 3.587", "12.5 | 24.2 | 177.0 | 3.9 | -3.9 | -3.9 | 3.686", "15.0 | 24.8 | 233.6 | 4.3 | -4.8 | -4.8 | 3.783", "16.2 | 24.5 | 261.5 | 4.4 | -5.2 | -5.2 | 3.83", "17.5 | 23.5 | 288.4 | 4.4 | -5.7 | -5.7 | 3.87"]}, "path_PBEsol_strain_percent_and_stress_GPa": "0.0 0.0; 1.0 3.05; 2.5 7.15; 5.0 13.1; 7.5 18.0; 10.0 21.3; 12.5 22.5; 13.8 22.7; 15.0 22.6; 15.6 22.3; 16.2 21.6; 17.5 19.8", "path_RPBE_strain_percent_and_stress_GPa": "0.0 0.0; 1.0 2.8; 2.5 6.58; 5.0 11.9; 7.5 16.2; 10.0 19.2; 12.5 20.5; 14.0 20.8; 15.0 20.7; 16.2 20.1; 17.5 18.8", "at_the_highest_stress_r2SCAN": {"space_group": "P4/mmm (123)", "stresses_xx_yy_zz_yz_xz_xy_GPa_tension_positive": [-0.01, -0.01, 24.8, 0.0, 0.0, 0.0], "bonds_in_the_cell_with_their_lengths_unstrained_and_here_ang": ["4 W–W: 3.22 to 3.78", "2 W–Te: 3.18 to 3.66", "6 W–W: 3.18 to 3.66", "4 W–W: 3.14 to 3.53", "8 W–W: 2.74 to 2.84", "16 W–W: 2.77 to 2.86", "8 W–Te: 2.79 to 2.87", "4 more sets", "12 W–W: 3.18 to 3.03", "4 W–Te: 3.18 to 3.03", "8 W–W: 3.22 to 3.06"], "structure": {"cell_ang": [[0.0, 6.056, 0.0], [6.056, 0.0, 0.0], [0.0, 0.0, -7.315]], "atoms_ang": ["W 1.529 4.528 -5.423", "W 4.528 1.529 -5.423", "W 0.000 0.000 -3.657", "W 1.529 1.529 -1.891", "W 3.028 0.000 0.000", "W 0.000 3.028 0.000", "W 1.529 1.529 -5.423", "W 3.028 3.028 -3.657", "W 4.528 1.529 -1.891", "W 1.529 4.528 -1.891", "W 3.028 3.028 0.000", "W 4.528 4.528 -5.423", "W 0.000 3.028 -3.657", "W 3.028 0.000 -3.657", "W 4.528 4.528 -1.891", "Te 0.000 0.000 0.000"]}}, "run_times": ["r²SCAN relaxation of the crystal, in VASP, 2 runs (1 atoms): 32 to 237 s each on 16 vCPUs (AMD EPYC).", "r²SCAN relaxations of the crystal with its guest, in VASP (16 atoms): 1,289 s on 32 vCPUs (AMD EPYC).", "r²SCAN relaxations along the path, in VASP, 3 runs (16 atoms): 585 to 1,446 s each on 32 vCPUs (AMD EPYC, Intel Xeon).", "r²SCAN relaxations along the path, in VASP, 2 runs (1 atoms): 268 to 558 s each on 16 vCPUs (AMD EPYC, Intel Xeon).", "r²SCAN phonons and stiffness of the unstrained crystal, in VASP (32 atoms): 3,227 s on 32 vCPUs (AMD EPYC).", "r²SCAN phonons and stiffness of the strained crystal, in VASP (32 atoms): 3,021 s on 32 vCPUs (AMD EPYC).", "r²SCAN single point at the peak, and a trial of moments, in VASP (16 atoms): 1,350 s on 32 vCPUs (AMD EPYC).", "PBEsol relaxation of the crystal, in VASP (16 atoms): 297 s on 32 vCPUs (Intel Xeon).", "PBEsol relaxations along the path, in VASP, 3 runs (16 atoms): 556 to 1,308 s each on 32 vCPUs (AMD EPYC, Intel Xeon).", "PBEsol relaxation of the crystal, in VASP (1 atoms): 34 s on 16 vCPUs (Intel Xeon).", "PBEsol relaxations along the path, in VASP (1 atoms): 265 s on 16 vCPUs (AMD EPYC).", "RPBE relaxation of the crystal, in VASP (16 atoms): 319 s on 32 vCPUs (AMD EPYC).", "RPBE relaxations along the path, in VASP, 2 runs (16 atoms): 1,260 to 1,439 s each on 32 vCPUs (Intel Xeon).", "RPBE relaxation of the crystal, in VASP (1 atoms): 74 s on 16 vCPUs (AMD EPYC).", "RPBE relaxations along the path, in VASP (1 atoms): 141 s on 16 vCPUs (Intel Xeon)."]}